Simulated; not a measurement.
{"title": "Native point defects in ZrSi2", "crystal": {"formula": "ZrSi2", "structure": "C49", "space group": "Cmcm (63)", "r²SCAN conventional cell's edges in Å, and its angles": [3.688, 14.866, 3.666, 90.0, 90.0, 90.0]}, "method": "Plane-wave PAW DFT in our DFT code, in a periodic cell of 96 sites, at the perfect crystal's lattice at 0 K, with no spin–orbit coupling or zero-point energy. The learned potential PET-MAD proposed the starting structures, and gives none of the values. Structures and vibrations are r²SCAN's, without spin, with 0.25 eV of Gaussian smearing and k-points about 0.24 Å⁻¹ apart. Energies are single points on an interpolated mesh that is three times as fine, extrapolated from 0.15 eV of smearing to none, each with a search for lower electronic and magnetic states at 0.30 Å⁻¹. PBEsol and RPBE take those structures, scaled to their own volumes of the crystal. The smooth cutoff's middle is 360 eV in r²SCAN and 360 eV in the others. Each energy is corrected to zero pressure, by r²SCAN's stress and bulk modulus. The vibrations of 6 higher forms were run separately, in 26 minutes on an H100, and aren't among its listed runs.", "lab_check": "This method missed its lab check. The main method differed from the measured values of 12 energies of vacancies' formation and migration by 12% on average; 5 elements' activation energies of self-diffusion by 3% on average; 5 elements' diffusion coefficients at high temperatures by a factor of 6.9 on average (all too low); 7 tracers' activation energies in compounds by 27% on average (5 too high); and 4 tracers' diffusion coefficients in compounds by a factor of 110 on average (all too low). Those are in Al, Co, Cu, Mo, MoSi2, Ni2Si, Ni3Al, NiAl, TiAl and W, and we found no firm value for Ru, Rh or Ir. Only the compounds' tracers were outside our limits. Compounds were taken as exactly stoichiometric, though a slight excess of one element can move their energies by more than these misses.", "our_tests": "In r²SCAN, in five or six crystals of high symmetry, cells of over twice the size moved 24 single defects' formation energies by 2% on average (0.13 eV at most), and 10 vacancies' barriers by 2% (0.08 eV). One of those cells' 9 searches for an interstitial missed its lowest form, by 0.2 eV. Denser k-points moved such energies by under 1% on average, and prefactors by up to threefold. A second search, on another potential, repeated 20 of 20 defects' barriers, and VASP's single points differed on 13 by under 1% on average (0.04 eV at most). A search can still miss a lower form or route. ", "about": "Defects are dilute and in equilibrium, which a real film may be far from at 400 °C or less. All methods take their entropies from r²SCAN's classical harmonic vibrations, with any under 1.0 THz raised to that, and with an even thermal expansion to first order. Electrons' and spins' entropies are left out. A compound's formation energies are effective ones: the slope of the Arrhenius plot of a defect's number at 300 °C, at a fixed composition, which is about zero for the defect that holds an excess. An excess of either element is held in solution, though a real crystal may shed it as another phase. Lengths are in Å, volumes in Å³, charges in e and moments in μB. Bader charges are rough, and are left out where the program found their basins unstable.", "search": "Each unlike site's vacancy or antisite was shaken, and an extra atom was tried in the holes and as dumbbells. DFT relaxed the lowest few of each. A compound's vacancy may fall lower by taking in an atom of the other element, which isn't sought here.", "supercell": [[-7.3756, 0.0, 7.3328], [-7.3756, 0.0, -7.3328], [0.0, -14.8658, -7.3328]], "perfect crystal, in r²SCAN": {"Si": {"mean Bader charge": -0.72, "mean Bader volume": 18.3}, "Zr": {"mean Bader charge": 1.43, "mean Bader volume": 13.7}}, "sets of far-apart defects that keep the composition, eV": {"the vacancies of one formula unit": {"r²SCAN": 3.3, "PBEsol": 3.78, "RPBE": 3.05}, "one antisite of each kind": {"r²SCAN": 5.91, "PBEsol": 5.78, "RPBE": 5.38}, "Zr's vacancy and interstitial": {"r²SCAN": 7.36, "PBEsol": 7.52, "RPBE": 6.82}, "Si's vacancy and interstitial": {"r²SCAN": 4.0, "PBEsol": 4.19, "RPBE": 3.84}}, "defects": [{"defect": "Si vacancy", "stoichiometric": {"effective formation energy, eV": {"r²SCAN": 1.1, "PBEsol": 1.26, "RPBE": 1.02}, "log10 of its share of the sites at 400 °C": {"r²SCAN": -8.0, "PBEsol": -9.2, "RPBE": -7.4}}, "0.2 at.% more Si": {"effective formation energy, eV": {"r²SCAN": 1.65, "PBEsol": 1.86, "RPBE": 1.53}, "log10 of its share of the sites at 400 °C": {"r²SCAN": -10.8, "PBEsol": -12.3, "RPBE": -9.9}}, "0.2 at.% more Zr": {"effective formation energy, eV": {"r²SCAN": 0.0, "PBEsol": 0.0, "RPBE": 0.0}, "log10 of its share of the sites at 400 °C": {"r²SCAN": -2.2, "PBEsol": -2.2, "RPBE": -2.2}}, "r²SCAN relaxation volume": -4.5, "in r²SCAN": {"parts": [{"part": "Si vacancy", "site's multiplicity and symmetry": "4, m2m", "neighbours": {"Si": "2 at 2.11", "Zr": "4 at 2.75, 2 at 3.00"}, "neighbours in the perfect cell": {"Si": "2 at 2.39", "Zr": "4 at 2.72, 2 at 2.98"}, "neighbours' mean Bader charges": {"Si": -1.08, "Zr": 1.43}}]}, "structure": {"elements, in order": "Si63Zr32", "positions": [[-11.0634, -7.9512, -2.5881], [-11.0636, -3.7492, -2.7416], [-3.6879, -11.1319, -8.2494], [-9.2195, -14.0979, -4.5837], [-9.2207, -0.7712, 0.9168], [-9.2188, -11.1429, -6.4096], [-9.2196, -3.7212, 2.7451], [-7.3757, -6.6423, -4.583], [-7.3886, -8.2051, -6.3991], [-7.3696, -3.7301, -6.4146], [-7.3756, -11.1305, -4.583], [-7.4198, -6.6864, -0.9168], [-7.3626, -8.2052, -2.7669], [-7.3819, -3.73, -2.7515], [-7.3782, -11.1364, -0.9167], [-7.3757, -6.6423, 2.7498], [-7.3627, -8.2051, 0.9336], [-7.382, -3.7301, 0.9182], [-7.3757, -11.1306, -11.9158], [-5.5344, -14.0954, -8.2493], [-5.5339, -0.7661, -2.7491], [-5.5227, -11.1392, -10.0806], [-5.5294, -3.7162, -0.9166], [-5.5319, -14.0978, -4.5821], [-5.5339, -0.7661, 0.9159], [-5.5227, -11.1391, -6.4181], [-5.5317, -3.7212, 2.7545], [-12.9076, -14.0999, -8.2493], [-5.5305, -0.771, 4.5829], [-5.5322, -11.1429, -2.7563], [-12.8824, -3.7558, -0.9165], [-3.6878, -6.7058, -4.5903], [-3.6878, -7.9516, -6.5777], [-11.0636, -3.7494, 0.9082], [-3.6878, -11.1356, -4.5919], [-3.6879, -6.6807, -0.9166], [-3.6878, -8.2035, -2.742], [-3.688, -3.7236, -2.7511], [-11.0635, -11.1389, -8.2493], [-11.0635, -6.7056, -4.5757], [-11.0635, -8.2036, -6.4238], [-3.6881, -3.7237, 0.9178], [-11.0635, -11.1356, -4.5741], [-1.8414, -14.0954, -8.2494], [-9.2174, -0.7663, 4.5837], [-9.2284, -11.1392, -2.7478], [-1.8464, -3.7162, -0.9166], [-9.2194, -14.0981, -11.9149], [-1.8419, -0.7663, 0.9158], [-1.8527, -11.1391, -6.4181], [-9.2197, -3.7211, -4.5783], [-9.2193, -14.1001, -8.2493], [-9.2208, -0.7713, -2.7499], [-9.2188, -11.143, -10.089], [-9.2445, -3.7556, -0.9165], [-7.3315, -6.6863, -8.2494], [-7.3887, -8.2051, -10.0996], [-7.3696, -3.7301, 4.5813], [-7.3731, -11.1365, -8.2494], [-5.532, -14.0978, -11.9166], [-12.9061, -0.7711, 0.9167], [-12.9079, -11.143, -6.4096], [-5.5318, -3.7213, -4.5877], [-3.6879, -13.2925, -10.0828], [-11.0635, -1.5805, -0.9165], [-9.2044, -5.8698, 0.9428], [-9.2395, -8.9898, -4.56], [-7.3764, -13.2847, -6.4146], [-7.3756, -1.5754, -4.5831], [-7.3748, -13.2847, -2.7512], [-7.3776, -1.5814, -0.9166], [-7.3749, -13.2847, -13.7475], [-7.3756, -1.5755, 2.7498], [-5.5335, -5.8628, -2.7521], [-5.5568, -9.0053, -8.2495], [-5.5336, -5.8629, 0.9187], [-5.5117, -8.9897, -4.6059], [-12.9224, -5.8698, -2.7762], [-5.5341, -9.0012, -0.9165], [-3.6878, -13.2925, -6.4159], [-11.0635, -1.573, 2.752], [-11.0633, -13.2858, -10.0807], [-3.6879, -1.5749, -0.9167], [-11.0634, -13.2858, -6.4178], [-3.6879, -1.573, 2.7476], [-1.8422, -5.8629, -2.7519], [-9.1945, -9.0054, -0.9168], [-9.218, -5.8629, -6.414], [-1.8639, -8.9897, -4.606], [-9.2044, -5.8695, -2.7761], [-9.2171, -9.0011, -8.2492], [-7.3765, -13.2847, -10.0839], [-7.3736, -1.5815, 6.4162], [-5.5469, -5.8698, -6.39], [-12.8875, -8.9898, -4.5601]]}}, {"defect": "Si vacancy", "stoichiometric": {"effective formation energy, eV": {"r²SCAN": 1.6, "PBEsol": 1.73, "RPBE": 1.47}, "log10 of its share of the sites at 400 °C": {"r²SCAN": -11.5, "PBEsol": -12.4, "RPBE": -10.4}}, "0.2 at.% more Si": {"effective formation energy, eV": {"r²SCAN": 2.16, "PBEsol": 2.33, "RPBE": 1.98}, "log10 of its share of the sites at 400 °C": {"r²SCAN": -14.3, "PBEsol": -15.6, "RPBE": -13.0}}, "0.2 at.% more Zr": {"effective formation energy, eV": {"r²SCAN": 0.51, "PBEsol": 0.47, "RPBE": 0.45}, "log10 of its share of the sites at 400 °C": {"r²SCAN": -5.7, "PBEsol": -5.5, "RPBE": -5.3}}, "r²SCAN relaxation volume": -1.7, "in r²SCAN": {"parts": [{"part": "Si vacancy", "site's multiplicity and symmetry": "4, m2m", "neighbours": {"Si": "4 at 2.61", "Zr": "4 at 2.85"}, "neighbours in the perfect cell": {"Si": "4 at 2.60", "Zr": "4 at 2.82"}, "neighbours' mean Bader charges": {"Si": -0.62, "Zr": 1.43}}]}}, {"defect": "Zr vacancy", "stoichiometric": {"effective formation energy, eV": {"r²SCAN": 1.1, "PBEsol": 1.26, "RPBE": 1.02}, "log10 of its share of the sites at 400 °C": {"r²SCAN": -8.3, "PBEsol": -9.5, "RPBE": -7.7}}, "0.2 at.% more Si": {"effective formation energy, eV": {"r²SCAN": 0.0, "PBEsol": 0.06, "RPBE": -0.01}, "log10 of its share of the sites at 400 °C": {"r²SCAN": -2.5, "PBEsol": -3.1, "RPBE": -2.6}}, "0.2 at.% more Zr": {"effective formation energy, eV": {"r²SCAN": 3.3, "PBEsol": 3.78, "RPBE": 3.05}, "log10 of its share of the sites at 400 °C": {"r²SCAN": -19.7, "PBEsol": -23.3, "RPBE": -17.9}}, "r²SCAN relaxation volume": -7.3, "in r²SCAN": {"parts": [{"part": "Zr vacancy", "neighbours": {"Si": "4 at 2.55, 2 at 2.72, 2 at 2.74, 2 at 2.88"}, "neighbours in the perfect cell": {"Si": "4 at 2.72, 4 at 2.82, 2 at 2.98"}, "neighbours' mean Bader charges": {"Si": -0.57}}]}, "structure": {"elements, in order": "Si64Zr31", "positions": [[-11.0635, -6.6803, -0.9154], [-11.0635, -8.2179, -2.7499], [-11.0634, -3.7149, -2.7497], [-3.6879, -11.2412, -8.3018], [-9.3473, -13.9725, -4.5149], [-9.2072, -0.7049, 0.9567], [-9.2184, -11.1597, -6.4267], [-9.2161, -3.7053, 2.7546], [-7.3797, -6.6787, -4.584], [-7.3756, -8.2181, -6.4162], [-7.3757, -3.7128, -6.4161], [-7.3673, -11.1516, -4.583], [-7.3797, -6.6787, -0.9157], [-7.3826, -8.2149, -2.7498], [-7.3757, -3.7195, -2.7498], [-7.3671, -11.1519, -0.9164], [-7.3716, -6.6787, 2.7488], [-7.3756, -8.2181, 0.9165], [-7.3757, -3.7127, 0.9166], [-7.384, -11.1516, -11.9157], [-5.4043, -13.9726, -8.3172], [-5.4994, -0.6677, -2.7499], [-5.4887, -11.2323, -10.0827], [-5.5354, -3.7052, -0.9214], [-5.5431, -14.1197, -4.5768], [-5.5442, -0.7047, 0.8766], [-5.5331, -11.1597, -6.4053], [-5.534, -3.7047, 2.7431], [-12.9186, -14.1197, -8.2556], [-5.5272, -0.7873, 4.583], [-5.5417, -11.1533, -2.7498], [-12.9096, -3.7047, -0.91], [-3.6878, -6.6701, -4.5889], [-3.6878, -8.2198, -6.42], [-11.0635, -3.7115, 0.9308], [-3.6878, -11.1393, -4.5832], [-3.6879, -6.6702, -0.9108], [-3.6878, -8.1949, -2.7498], [-3.6879, -3.7151, -2.7498], [-11.0634, -11.1394, -8.2492], [-11.0634, -6.6804, -4.5844], [-11.0634, -8.22, -6.4125], [-3.6878, -3.7114, 0.9024], [-11.0637, -11.2421, -4.5298], [-1.9714, -13.973, -8.3173], [-9.252, -0.6681, 4.5829], [-9.2624, -11.2319, -2.7498], [-1.8404, -3.7052, -0.9214], [-9.2083, -14.1197, -11.9096], [-1.8316, -0.705, 0.8766], [-1.8425, -11.1597, -6.4053], [-9.2174, -3.7046, -4.5896], [-9.2083, -14.1197, -8.2556], [-9.2242, -0.7871, -2.7498], [-9.2096, -11.1533, -10.0826], [-9.2174, -3.7046, -0.91], [-7.3715, -6.6788, -8.2485], [-7.3686, -8.215, -10.0826], [-7.3756, -3.7196, 4.583], [-7.3841, -11.1519, -8.2492], [-5.4043, -13.9726, -11.8479], [-12.9198, -0.7049, 0.9566], [-12.9085, -11.1597, -6.4267], [-5.5354, -3.7052, -4.5782], [-11.0635, -1.567, -0.8995], [-9.2187, -5.8614, 0.9183], [-9.2257, -9.0371, -4.5761], [-7.3758, -13.3085, -6.4161], [-7.383, -1.5698, -4.574], [-7.3791, -13.2969, -2.7498], [-7.3829, -1.5697, -0.9256], [-7.3756, -13.3085, -13.749], [-7.3685, -1.5698, 2.7588], [-5.533, -5.8633, -2.7498], [-5.5252, -9.0373, -8.2563], [-5.5326, -5.8614, 0.9149], [-5.5319, -9.0056, -4.5814], [-12.9052, -5.8629, -2.7498], [-5.532, -9.0057, -0.9183], [-3.6878, -13.2898, -6.3867], [-11.0635, -1.5614, 2.7454], [-11.0634, -13.2922, -10.0826], [-3.6879, -1.5613, -0.9122], [-11.0635, -13.2899, -6.4458], [-3.6879, -1.5671, 2.7327], [-1.8426, -5.8633, -2.7498], [-9.2259, -9.0372, -0.9236], [-9.2187, -5.8614, -6.4179], [-1.8437, -9.0057, -4.5815], [-9.2217, -5.8628, -2.7498], [-9.2193, -9.0057, -8.251], [-7.3722, -13.2968, -10.0826], [-7.3685, -1.5698, 6.4071], [-5.5326, -5.8613, -6.4145], [-12.9012, -9.037, -4.5762]]}}, {"defect": "Si on Zr's site", "stoichiometric": {"effective formation energy, eV": {"r²SCAN": 1.81, "PBEsol": 1.79, "RPBE": 1.61}, "log10 of its share of the sites at 400 °C": {"r²SCAN": -12.6, "PBEsol": -12.4, "RPBE": -11.1}}, "0.2 at.% more Si": {"effective formation energy, eV": {"r²SCAN": 0.15, "PBEsol": -0.02, "RPBE": 0.07}, "log10 of its share of the sites at 400 °C": {"r²SCAN": -4.0, "PBEsol": -2.8, "RPBE": -3.5}}, "0.2 at.% more Zr": {"effective formation energy, eV": {"r²SCAN": 5.1, "PBEsol": 5.56, "RPBE": 4.67}, "log10 of its share of the sites at 400 °C": {"r²SCAN": -29.8, "PBEsol": -33.2, "RPBE": -26.5}}, "r²SCAN relaxation volume": 1.6, "note": "It has an unstable vibration, of 0.64i THz, and so may not be a minimum, though that counts here as a soft, stable one.", "in r²SCAN": {"parts": [{"part": "Si on Zr's site", "neighbours": {"Si": "4 at 2.49, 4 at 2.82"}, "Bader charge": 0.05, "Bader volume": 15.7}]}, "structure": {"elements, in order": "Si65Zr31", "positions": [[-11.0635, -6.6589, -0.9149], [-11.0635, -8.1943, -2.7496], [-11.0635, -3.7205, -2.7498], [-3.6881, -11.0997, -8.1874], [-9.324, -14.0778, -4.5188], [-9.2083, -0.7366, 0.9411], [-9.2113, -11.1574, -6.4239], [-9.2128, -3.7195, 2.7527], [-7.3762, -6.6623, -4.5835], [-7.3761, -8.2004, -6.4159], [-7.3757, -3.7223, -6.4162], [-7.3722, -11.1546, -4.5891], [-7.376, -6.6623, -0.916], [-7.3756, -8.1994, -2.7499], [-7.3815, -3.729, -2.7499], [-7.3719, -11.1542, -0.9105], [-7.3752, -6.6622, 2.7492], [-7.3753, -8.2004, 0.9167], [-7.3756, -3.7223, 0.9166], [-7.3791, -11.1545, -11.9218], [-5.4277, -14.0801, -8.3143], [-5.5181, -0.769, -2.7502], [-5.5794, -11.1162, -10.082], [-5.5386, -3.7198, -0.9196], [-5.5411, -14.1205, -4.5806], [-5.5429, -0.7377, 0.8921], [-5.5407, -11.1567, -6.4081], [-5.5311, -3.7147, 2.7446], [-12.9168, -14.1205, -8.2525], [-5.5288, -0.7849, 4.5827], [-5.537, -11.1523, -2.75], [-12.9066, -3.7148, -0.9115], [-3.6878, -6.6622, -4.5825], [-3.6878, -8.1973, -6.414], [-11.0635, -3.7251, 0.9244], [-3.6877, -11.1396, -4.5789], [-3.6879, -6.6626, -0.9168], [-3.6878, -8.1973, -2.7498], [-3.6878, -3.7307, -2.7498], [-11.0634, -11.1399, -8.2532], [-11.0635, -6.6595, -4.5847], [-11.0634, -8.1982, -6.4181], [-3.6878, -3.7254, 0.9086], [-11.0636, -11.106, -4.6402], [-1.9473, -14.0791, -8.3137], [-9.2334, -0.7675, 4.5827], [-9.1723, -11.1173, -2.7493], [-1.8371, -3.7196, -0.9196], [-9.2101, -14.1204, -11.9134], [-1.8327, -0.7375, 0.892], [-1.835, -11.1569, -6.4082], [-9.2204, -3.7148, -4.5882], [-9.21, -14.1204, -8.2525], [-9.2224, -0.7848, -2.7501], [-9.2145, -11.1522, -10.0828], [-9.2204, -3.7147, -0.9115], [-7.3754, -6.6621, -8.2487], [-7.3757, -8.199, -10.0826], [-7.3699, -3.7289, 4.5829], [-7.3792, -11.1541, -8.2433], [-5.4271, -14.0786, -11.8512], [-12.9185, -0.7369, 0.9411], [-12.9157, -11.1572, -6.424], [-5.5384, -3.7196, -4.5801], [-3.6892, -12.7314, -10.0712], [-11.0635, -1.576, -0.907], [-9.2183, -5.8622, 0.9176], [-9.2181, -8.9995, -4.587], [-7.3751, -13.3111, -6.4169], [-7.3889, -1.588, -4.5788], [-7.3753, -13.2988, -2.7501], [-7.389, -1.5882, -0.9211], [-7.3756, -13.3111, -13.7493], [-7.3626, -1.5877, 2.7541], [-5.5318, -5.8655, -2.7498], [-5.534, -8.9976, -8.2447], [-5.533, -5.8623, 0.9157], [-5.5317, -9.0035, -4.5811], [-12.9047, -5.8628, -2.7498], [-5.5316, -9.0036, -0.9185], [-3.6878, -13.2885, -6.4012], [-11.0633, -1.5943, 2.7379], [-11.0634, -13.2947, -10.0829], [-3.6878, -1.5948, -0.9048], [-11.0635, -13.2892, -6.4326], [-3.6879, -1.5761, 2.74], [-1.8439, -5.8655, -2.7498], [-9.2174, -8.9981, -0.912], [-9.2184, -5.8623, -6.4171], [-1.8439, -9.0036, -4.5811], [-9.2224, -5.863, -2.7498], [-9.2196, -9.0037, -8.2512], [-7.3759, -13.2988, -10.0829], [-7.3623, -1.5881, 6.4117], [-5.5331, -5.8623, -6.4152], [-12.9089, -8.9991, -4.5871]]}}, {"defect": "Zr on Si's site", "stoichiometric": {"effective formation energy, eV": {"r²SCAN": 4.1, "PBEsol": 3.99, "RPBE": 3.77}, "log10 of its share of the sites at 400 °C": {"r²SCAN": -28.2, "PBEsol": -27.5, "RPBE": -25.8}}, "0.2 at.% more Si": {"effective formation energy, eV": {"r²SCAN": 5.75, "PBEsol": 5.8, "RPBE": 5.31}, "log10 of its share of the sites at 400 °C": {"r²SCAN": -36.8, "PBEsol": -37.0, "RPBE": -33.4}}, "0.2 at.% more Zr": {"effective formation energy, eV": {"r²SCAN": 0.8, "PBEsol": 0.21, "RPBE": 0.72}, "log10 of its share of the sites at 400 °C": {"r²SCAN": -11.0, "PBEsol": -6.6, "RPBE": -10.4}}, "r²SCAN relaxation volume": 13.0, "in r²SCAN": {"parts": [{"part": "Zr on Si's site", "site's multiplicity and symmetry": "4, m2m", "neighbours": {"Si": "2 at 2.77, 4 at 2.82", "Zr": "4 at 2.79"}, "Bader charge": 0.91, "Bader volume": 14.9}], "other atoms far off any site, with that distance": [["Zr", 0.87]]}, "structure": {"elements, in order": "Si63Zr33", "positions": [[-11.0634, -7.9558, -2.6528], [-11.0633, -3.7354, -2.8403], [-3.6877, -11.1291, -8.2493], [-9.2193, -14.0883, -4.5835], [-9.225, -0.7636, 0.9169], [-9.2194, -11.1519, -6.4127], [-9.2137, -3.6953, 2.775], [-7.3759, -6.7385, -4.5827], [-7.3715, -8.2453, -6.4111], [-7.3846, -3.7063, -6.4123], [-7.3757, -11.1387, -4.583], [-7.4117, -6.7123, -0.9162], [-7.3798, -8.2449, -2.7541], [-7.3668, -3.7064, -2.7538], [-7.3866, -11.1379, -0.9167], [-7.3756, -6.7386, 2.7501], [-7.3796, -8.245, 0.9217], [-7.3666, -3.7064, 0.9206], [-7.3755, -11.1387, -11.9157], [-5.5316, -14.0841, -8.2496], [-5.5328, -0.7546, -2.7473], [-5.5243, -11.1432, -10.0797], [-5.5247, -3.7024, -0.9166], [-5.5318, -14.0883, -4.583], [-5.5328, -0.7547, 0.9137], [-5.5242, -11.1431, -6.4188], [-5.5376, -3.6953, 2.7245], [-12.9033, -14.1001, -8.2497], [-5.5264, -0.7638, 4.5819], [-5.5316, -11.152, -2.7533], [-12.9835, -3.7351, -0.9166], [-3.6878, -6.6973, -4.5325], [-3.6877, -7.9559, -6.5125], [-11.0635, -3.7356, 1.0072], [-3.6876, -11.1441, -4.5878], [-3.688, -6.6729, -0.9164], [-3.6877, -8.2128, -2.7285], [-3.6878, -3.7176, -2.7338], [-11.0634, -11.149, -8.2495], [-11.0636, -6.6977, -4.633], [-11.0635, -8.2131, -6.4371], [-3.6878, -3.7176, 0.9006], [-11.0633, -11.1441, -4.5784], [-1.8438, -14.084, -8.2496], [-9.2183, -0.7546, 4.5854], [-9.2268, -11.1431, -2.7469], [-1.8508, -3.7024, -0.9164], [-9.2192, -14.0882, -11.9158], [-1.8427, -0.7546, 0.9136], [-1.851, -11.1431, -6.4189], [-9.2134, -3.6952, -4.6083], [-9.2232, -14.0995, -8.2497], [-9.2248, -0.7635, -2.7507], [-9.2194, -11.152, -10.086], [-9.1439, -3.7352, -0.9166], [-7.3404, -6.713, -8.2488], [-7.3714, -8.2449, -10.0869], [-7.3846, -3.7063, 4.579], [-7.3643, -11.1381, -8.2493], [-5.5318, -14.0881, -11.9163], [-12.9019, -0.7638, 0.9171], [-12.9072, -11.1519, -6.4127], [-5.5376, -3.6952, -4.5576], [-3.6877, -13.2889, -10.082], [-11.0636, -1.6349, -0.9169], [-9.1044, -5.8705, 1.0665], [-9.2386, -9.0078, -4.5741], [-7.3757, -13.2851, -6.4177], [-7.3756, -1.5509, -4.5832], [-7.3754, -13.2851, -2.7488], [-7.38, -1.5699, -0.9169], [-7.3753, -13.285, -13.7505], [-7.3757, -1.5509, 2.7494], [-5.5431, -5.8637, -2.728], [-5.5198, -8.9827, -8.2489], [-5.5429, -5.8637, 0.8955], [-5.5127, -9.0079, -4.5912], [-13.0223, -5.8703, -2.8986], [-5.534, -9.0189, -0.9164], [-3.6877, -13.289, -6.4173], [-11.0634, -1.5676, 2.7548], [-11.0634, -13.2903, -10.082], [-3.6877, -1.5608, -0.9169], [-11.0634, -13.2902, -6.4174], [-3.6877, -1.5676, 2.7443], [-1.8327, -5.8636, -2.728], [-9.2313, -8.9828, -0.9162], [-9.2085, -5.8637, -6.4373], [-1.8628, -9.0079, -4.5912], [-9.1048, -5.8704, -2.8989], [-9.2172, -9.0189, -8.2491], [-7.3756, -13.285, -10.0816], [-7.3712, -1.5698, 6.4159], [-5.6469, -5.8704, -6.2663], [-12.8882, -9.0078, -4.574], [-11.0635, -5.7973, -0.916]]}}, {"defect": "Zr on Si's site", "stoichiometric": {"effective formation energy, eV": {"r²SCAN": 4.89, "PBEsol": 4.65, "RPBE": 4.43}, "log10 of its share of the sites at 400 °C": {"r²SCAN": -32.6, "PBEsol": -30.8, "RPBE": -29.1}}, "0.2 at.% more Si": {"effective formation energy, eV": {"r²SCAN": 6.54, "PBEsol": 6.45, "RPBE": 5.97}, "log10 of its share of the sites at 400 °C": {"r²SCAN": -41.2, "PBEsol": -40.4, "RPBE": -36.7}}, "0.2 at.% more Zr": {"effective formation energy, eV": {"r²SCAN": 1.59, "PBEsol": 0.87, "RPBE": 1.37}, "log10 of its share of the sites at 400 °C": {"r²SCAN": -15.4, "PBEsol": -10.0, "RPBE": -13.8}}, "r²SCAN relaxation volume": 12.8, "in r²SCAN": {"parts": [{"part": "Zr on Si's site", "site's multiplicity and symmetry": "4, m2m", "neighbours": {"Si": "2 at 2.54, 1 at 2.77, 2 at 3.00, 1 at 3.02", "Zr": "2 at 2.83, 1 at 2.98"}, "Bader charge": 1.04, "Bader volume": 15.4}], "other atoms far off any site, with that distance": [["Zr", 0.77]]}}, {"defect": "Zr on Si's site", "stoichiometric": {"effective formation energy, eV": {"r²SCAN": 4.96, "PBEsol": 4.7, "RPBE": 4.48}, "log10 of its share of the sites at 400 °C": {"r²SCAN": -32.6, "PBEsol": -30.7, "RPBE": -29.0}}, "0.2 at.% more Si": {"effective formation energy, eV": {"r²SCAN": 6.61, "PBEsol": 6.5, "RPBE": 6.02}, "log10 of its share of the sites at 400 °C": {"r²SCAN": -41.1, "PBEsol": -40.2, "RPBE": -36.6}}, "0.2 at.% more Zr": {"effective formation energy, eV": {"r²SCAN": 1.66, "PBEsol": 0.92, "RPBE": 1.43}, "log10 of its share of the sites at 400 °C": {"r²SCAN": -15.4, "PBEsol": -9.9, "RPBE": -13.6}}, "r²SCAN relaxation volume": 12.1, "in r²SCAN": {"parts": [{"part": "Zr on Si's site", "site's multiplicity and symmetry": "4, m2m", "neighbours": {"Si": "4 at 2.70, 1 at 3.27, 1 at 3.28", "Zr": "1 at 2.89, 1 at 2.90, 2 at 3.00"}, "Bader charge": 1.17, "Bader volume": 15.2}]}}, {"defect": "Si interstitial", "stoichiometric": {"effective formation energy, eV": {"r²SCAN": 2.9, "PBEsol": 2.93, "RPBE": 2.82}, "log10 of its share of the sites at 400 °C": {"r²SCAN": -19.9, "PBEsol": -20.2, "RPBE": -19.3}}, "0.2 at.% more Si": {"effective formation energy, eV": {"r²SCAN": 2.35, "PBEsol": 2.33, "RPBE": 2.31}, "log10 of its share of the sites at 400 °C": {"r²SCAN": -17.0, "PBEsol": -17.0, "RPBE": -16.8}}, "0.2 at.% more Zr": {"effective formation energy, eV": {"r²SCAN": 4.0, "PBEsol": 4.19, "RPBE": 3.84}, "log10 of its share of the sites at 400 °C": {"r²SCAN": -25.6, "PBEsol": -27.1, "RPBE": -24.5}}, "r²SCAN relaxation volume": 14.8, "in r²SCAN": {"parts": [{"part": "Si interstitial", "neighbours": {"Si": "2 at 2.31, 3 at 2.33", "Zr": "4 at 2.87"}, "Bader charge": -0.28, "Bader volume": 13.3}]}, "structure": {"elements, in order": "Si65Zr32", "positions": [[-11.0633, -6.6571, -0.9166], [-11.0578, -8.1928, -2.748], [-11.0958, -3.7139, -2.7279], [-3.6878, -11.1554, -8.2493], [-9.2174, -14.0739, -4.5829], [-9.2215, -0.7408, 0.9183], [-9.2229, -11.1595, -6.4225], [-9.1936, -3.7095, 2.7498], [-7.3755, -6.9251, -4.583], [-7.3756, -8.3063, -6.4602], [-7.3756, -3.6541, -6.6977], [-7.3756, -11.1603, -4.5828], [-7.3755, -6.6901, -0.9192], [-7.3755, -8.3069, -2.7058], [-7.3756, -3.6537, -2.4682], [-7.3755, -11.148, -0.9151], [-7.3755, -6.6749, 2.7497], [-7.3755, -8.2167, 0.9218], [-7.3756, -3.7128, 0.9332], [-7.3756, -11.1456, -11.9157], [-5.5288, -14.0806, -8.2533], [-5.5398, -0.7645, -2.7517], [-5.5315, -11.1532, -10.0871], [-5.5103, -3.7116, -0.8931], [-5.5341, -14.0738, -4.5829], [-5.5299, -0.7407, 0.9183], [-5.5284, -11.1595, -6.4225], [-5.5576, -3.7095, 2.7499], [-12.9044, -14.0808, -8.2453], [-5.53, -0.7408, 4.5815], [-5.5283, -11.1595, -2.7434], [-12.8858, -3.7118, -0.94], [-3.6807, -6.6701, -4.5831], [-3.6932, -8.1929, -6.418], [-11.031, -3.7141, 0.8949], [-3.6774, -11.1534, -4.583], [-3.6876, -6.657, -0.9166], [-3.6932, -8.1928, -2.7479], [-3.6554, -3.7139, -2.728], [-11.0634, -11.1554, -8.2493], [-11.0704, -6.6701, -4.583], [-11.0577, -8.1928, -6.418], [-3.7202, -3.714, 0.895], [-11.0737, -11.1533, -4.583], [-1.847, -14.0808, -8.2453], [-9.2215, -0.7408, 4.5815], [-9.2229, -11.1595, -2.7434], [-1.8654, -3.7117, -0.9401], [-9.208, -14.1061, -11.9157], [-1.836, -0.7647, 0.9189], [-1.8441, -11.1531, -6.4117], [-9.5188, -3.6683, -4.5829], [-9.2227, -14.0806, -8.2533], [-9.2117, -0.7644, -2.7518], [-9.2198, -11.1532, -10.087], [-9.2411, -3.7115, -0.8932], [-7.3756, -6.6898, -8.2469], [-7.3756, -8.2166, -10.0879], [-7.3756, -3.7129, 4.5665], [-7.3756, -11.1481, -8.2509], [-5.5434, -14.1061, -11.9157], [-12.9154, -0.7647, 0.9188], [-12.9072, -11.1531, -6.4116], [-7.3758, -4.5896, -4.5829], [2.1431, -3.6684, 2.7498], [-3.6928, -13.2913, -10.0834], [-11.0635, -1.5697, -0.9165], [-9.2123, -5.8616, 0.9139], [-9.2271, -9.0312, -4.5829], [-7.3758, -13.2871, -6.4218], [-7.3757, -1.6852, -4.5828], [-7.3757, -13.287, -2.744], [-7.3758, -1.5325, -0.8848], [-7.3757, -13.2906, -13.7488], [-7.3757, -1.5546, 2.7499], [-5.5476, -5.8461, -2.764], [-5.52, -9.0146, -8.2604], [-5.5387, -5.8615, 0.914], [-5.5238, -9.0311, -4.583], [-12.9144, -5.8615, -2.7473], [-5.5198, -9.0146, -0.9055], [-3.683, -13.2913, -6.4152], [-11.0361, -1.5349, 2.7499], [-11.0586, -13.2913, -10.0834], [-3.6879, -1.5697, -0.9165], [-11.0685, -13.2913, -6.4152], [-3.7154, -1.5348, 2.75], [-1.8367, -5.8615, -2.7473], [-9.2311, -9.0146, -0.9056], [-9.2035, -5.8461, -6.4021], [-1.8453, -9.0073, -4.583], [-9.2036, -5.8462, -2.7639], [-9.231, -9.0146, -8.2604], [-7.3758, -13.2905, -10.0826], [-7.3757, -1.5328, 6.3847], [-5.5475, -5.8463, -6.4022], [-12.9057, -9.0074, -4.583]]}}, {"defect": "Zr on Si's site and Si interstitial, which the Zr interstitial can turn into", "stoichiometric": {"effective formation energy, eV": {"r²SCAN": 6.37, "PBEsol": 6.26, "RPBE": 5.98}, "log10 of its share of the sites at 400 °C": {"r²SCAN": -43.0, "PBEsol": -42.2, "RPBE": -40.1}}, "0.2 at.% more Si": {"effective formation energy, eV": {"r²SCAN": 7.47, "PBEsol": 7.47, "RPBE": 7.01}, "log10 of its share of the sites at 400 °C": {"r²SCAN": -48.7, "PBEsol": -48.6, "RPBE": -45.1}}, "0.2 at.% more Zr": {"effective formation energy, eV": {"r²SCAN": 4.17, "PBEsol": 3.75, "RPBE": 3.95}, "log10 of its share of the sites at 400 °C": {"r²SCAN": -31.5, "PBEsol": -28.3, "RPBE": -29.8}}, "r²SCAN relaxation volume": 26.6, "in r²SCAN": {"parts": [{"part": "Zr on Si's site", "site's multiplicity and symmetry": "4, m2m", "neighbours": {"Si": "1 at 2.68, 3 at 2.77, 2 at 2.79", "Zr": "2 at 2.79, 2 at 2.81"}, "Bader charge": 0.92, "Bader volume": 14.6}, {"part": "Si interstitial", "neighbours": {"Si": "1 at 2.33, 3 at 2.35, 1 at 2.37", "Zr": "4 at 2.81"}, "Bader charge": -0.46, "Bader volume": 14.0}], "the parts' distances from each other, from an antisite's lattice site": [3.91], "other atoms far off any site, with that distance": [["Zr", 0.96]]}}, {"defect": "Zr on Si's site and Si interstitial, which the Zr interstitial can turn into", "stoichiometric": {"effective formation energy, eV": {"r²SCAN": 6.46, "PBEsol": 6.32, "RPBE": 6.02}, "log10 of its share of the sites at 400 °C": {"r²SCAN": -43.5, "PBEsol": -42.4, "RPBE": -40.2}}, "0.2 at.% more Si": {"effective formation energy, eV": {"r²SCAN": 7.56, "PBEsol": 7.52, "RPBE": 7.05}, "log10 of its share of the sites at 400 °C": {"r²SCAN": -49.2, "PBEsol": -48.8, "RPBE": -45.3}}, "0.2 at.% more Zr": {"effective formation energy, eV": {"r²SCAN": 4.26, "PBEsol": 3.8, "RPBE": 3.99}, "log10 of its share of the sites at 400 °C": {"r²SCAN": -32.0, "PBEsol": -28.6, "RPBE": -30.0}}, "r²SCAN relaxation volume": 27.4, "in r²SCAN": {"parts": [{"part": "Zr on Si's site", "site's multiplicity and symmetry": "4, m2m", "neighbours": {"Si": "2 at 2.46, 1 at 2.65, 1 at 2.67, 1 at 2.78", "Zr": "2 at 2.87, 1 at 2.93"}, "Bader charge": 0.94, "Bader volume": 14.9}, {"part": "Si interstitial", "neighbours": {"Si": "2 at 2.30, 1 at 2.34, 1 at 2.40", "Zr": "1 at 2.65, 2 at 2.85"}, "Bader charge": -0.57, "Bader volume": 15.2}], "the parts' distances from each other, from an antisite's lattice site": [1.87], "other atoms far off any site, with that distance": [["Zr", 1.08]]}}, {"defect": "Zr interstitial", "stoichiometric": {"effective formation energy, eV": {"r²SCAN": 6.26, "PBEsol": 6.26, "RPBE": 5.8}, "log10 of its share of the sites at 400 °C": {"r²SCAN": -42.2, "PBEsol": -42.2, "RPBE": -38.7}}, "0.2 at.% more Si": {"effective formation energy, eV": {"r²SCAN": 7.37, "PBEsol": 7.46, "RPBE": 6.83}, "log10 of its share of the sites at 400 °C": {"r²SCAN": -47.9, "PBEsol": -48.6, "RPBE": -43.8}}, "0.2 at.% more Zr": {"effective formation energy, eV": {"r²SCAN": 4.07, "PBEsol": 3.74, "RPBE": 3.76}, "log10 of its share of the sites at 400 °C": {"r²SCAN": -30.7, "PBEsol": -28.3, "RPBE": -28.5}}, "r²SCAN relaxation volume": 35.2, "in r²SCAN": {"parts": [{"part": "Zr interstitial", "neighbours": {"Si": "4 at 2.43, 1 at 2.46", "Zr": "1 at 2.94, 4 at 2.98"}, "Bader charge": 0.77, "Bader volume": 13.3}]}, "structure": {"elements, in order": "Si64Zr33", "positions": [[-11.0725, -6.6627, -0.9161], [-11.0702, -8.1915, -2.7499], [-3.6874, -11.1391, -8.2567], [-9.2214, -14.0942, -4.5789], [-9.2194, -0.7559, 0.9166], [-9.2194, -11.1357, -6.4162], [-9.2787, -3.7313, 2.7185], [-7.377, -6.7211, -4.5761], [-7.3793, -8.2293, -6.4241], [-7.4005, -3.7389, -6.3618], [-7.3812, -11.131, -4.5932], [-7.3771, -6.7212, -0.9237], [-7.3669, -8.2546, -2.7499], [-7.3305, -3.7341, -2.7498], [-7.3812, -11.131, -0.9063], [-7.367, -6.6627, 2.749], [-7.3794, -8.2293, 0.9244], [-7.4005, -3.7388, 0.862], [-7.3761, -11.139, -11.9086], [-5.5316, -14.0739, -8.2549], [-5.5317, -0.7463, -2.7498], [-5.5317, -11.144, -10.0827], [-5.5317, -3.7319, -0.9564], [-5.5315, -13.9448, -4.6382], [-5.5315, -0.7239, 0.9212], [-5.5316, -11.1418, -6.4247], [-5.5317, -3.8344, 2.3566], [-12.9072, -13.9442, -8.1942], [-5.5313, -0.4195, 4.5832], [-5.5316, -11.1349, -2.7499], [-12.9071, -3.8342, -0.5237], [-3.6868, -6.7211, -4.5761], [-3.6844, -8.2293, -6.4242], [-11.0386, -3.7389, 0.9712], [-3.6823, -11.1311, -4.5933], [-3.6868, -6.721, -0.9237], [-3.6969, -8.2545, -2.7498], [-3.7332, -3.7342, -2.7499], [-11.0579, -11.1309, -8.239], [-11.0725, -6.6626, -4.5838], [-11.0599, -8.2292, -6.4083], [-3.663, -3.7388, 0.8618], [-11.0629, -11.139, -4.5758], [-1.8458, -14.0943, -8.2534], [-9.2186, -0.754, 4.5829], [-9.2357, -11.137, -2.7499], [-1.9031, -3.7313, -0.8855], [-9.2175, -14.0941, -11.9118], [-1.8438, -0.7559, 0.9165], [-1.8439, -11.1358, -6.4163], [-9.1603, -3.7313, -4.6142], [-9.2173, -14.0942, -8.2533], [-9.2199, -0.7537, -2.7498], [-9.2033, -11.1369, -10.0826], [-9.1603, -3.7314, -0.8855], [-7.367, -6.6628, -8.2489], [-7.3693, -8.1916, -10.0827], [-7.7854, -3.7916, 4.5829], [-7.3761, -11.1391, -8.2566], [-5.5316, -14.0738, -11.9103], [-12.9071, -0.7236, 0.9119], [-12.9073, -11.1417, -6.4077], [-5.5317, -3.732, -4.5434], [-10.6539, -3.7914, -2.7498], [-3.6876, -13.2801, -10.0826], [-11.0181, -1.5556, -0.8635], [-9.2198, -5.8971, 0.9164], [-9.2229, -9.0094, -4.5827], [-7.3879, -13.2645, -6.4321], [-7.3637, -1.5622, -4.5778], [-7.399, -13.2381, -2.7498], [-7.3637, -1.5622, -0.9219], [-7.3881, -13.2644, -13.7329], [-7.4208, -1.5556, 2.6964], [-5.5319, -5.9024, -2.7499], [-5.5319, -9.0084, -8.2521], [-5.5319, -5.9445, 0.8377], [-5.5318, -9.0202, -4.5916], [-12.9077, -5.8218, -2.75], [-5.5319, -9.0202, -0.908], [-3.6752, -13.2645, -6.4322], [-11.075, -1.5622, 2.7551], [-11.0396, -13.238, -10.0825], [-3.6994, -1.5623, -0.9221], [-11.0507, -13.2644, -6.4001], [-3.6424, -1.5554, 2.6967], [-1.9056, -5.9327, -2.7499], [-9.2229, -9.0094, -0.917], [-9.2197, -5.8971, -6.4164], [-1.8409, -9.0094, -4.5827], [-9.1584, -5.9326, -2.7499], [-9.2165, -9.0093, -8.2497], [-7.3756, -13.2801, -10.0826], [-7.4205, -1.5556, 6.4694], [-5.5319, -5.9444, -6.3377], [-12.9075, -9.0083, -4.5803], [-12.9075, -2.8785, -2.7501]]}}, {"defect": "Zr on Si's site and Si interstitial, which the Zr interstitial can turn into", "stoichiometric": {"effective formation energy, eV": {"r²SCAN": 6.55, "PBEsol": 6.33, "RPBE": 6.1}, "log10 of its share of the sites at 400 °C": {"r²SCAN": -43.7, "PBEsol": -42.1, "RPBE": -40.4}}, "0.2 at.% more Si": {"effective formation energy, eV": {"r²SCAN": 7.65, "PBEsol": 7.53, "RPBE": 7.13}, "log10 of its share of the sites at 400 °C": {"r²SCAN": -49.5, "PBEsol": -48.5, "RPBE": -45.5}}, "0.2 at.% more Zr": {"effective formation energy, eV": {"r²SCAN": 4.35, "PBEsol": 3.81, "RPBE": 4.07}, "log10 of its share of the sites at 400 °C": {"r²SCAN": -32.3, "PBEsol": -28.2, "RPBE": -30.2}}, "r²SCAN relaxation volume": 25.6, "in r²SCAN": {"parts": [{"part": "Zr on Si's site", "site's multiplicity and symmetry": "4, m2m", "neighbours": {"Si": "1 at 2.50, 1 at 2.55, 1 at 2.63, 1 at 2.70, 1 at 2.96, 1 at 3.04", "Zr": "1 at 2.76, 1 at 2.80, 1 at 3.09"}, "Bader charge": 1.01, "Bader volume": 14.6}, {"part": "Si interstitial", "neighbours": {"Si": "1 at 2.27, 2 at 2.32, 1 at 2.37", "Zr": "1 at 2.55, 1 at 2.78, 1 at 2.82, 1 at 2.84, 1 at 2.86"}, "Bader charge": -0.58, "Bader volume": 14.8}], "the parts' distances from each other, from an antisite's lattice site": [2.1], "other atoms far off any site, with that distance": [["Zr", 0.88]]}}], "run_times": ["r²SCAN relaxation of the crystal, and its stresses in each functional, in our DFT code (6 atoms): 92 s on 16 vCPUs (AMD EPYC).", "r²SCAN relaxation in our DFT code (96 atoms): 10 s on 16 vCPUs (AMD EPYC).", "r²SCAN single point, with a search for lower electronic states, in our DFT code, 13 runs (95 to 97 atoms): 16 to 24 s each on one H200.", "PBEsol single point, with a search for lower electronic states, in our DFT code, 12 runs (95 to 97 atoms): 13 to 18 s each on one H200.", "RPBE single point, with a search for lower electronic states, in our DFT code, 13 runs (95 to 97 atoms): 13 to 22 s each on one H200.", "r²SCAN vibrations in our DFT code, 7 runs (95 to 97 atoms): 11 to 108 s each on one H200.", "search for forms on a learned potential, 6 runs (95 to 97 atoms): 23 to 130 s each on 16 vCPUs (AMD EPYC, Intel Xeon).", "r²SCAN single points on proposed structures in our DFT code, 7 runs (95 to 97 atoms): 7 to 14 s each on one H200.", "r²SCAN relaxation in our DFT code, 12 runs (95 to 97 atoms): 7 to 16 s each on one H200.", "PBEsol single point, with a search for lower electronic states, in our DFT code (97 atoms): 15 s on one H100.", "r²SCAN vibrations, for some of the atoms, in our DFT code, 3 runs (97 atoms): 52 to 65 s each on one H100."]}